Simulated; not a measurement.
{"material": "Pnma TiSi(110) on P2₁/c La₂SiO₅(10-1)", "family": "metals on semiconductors and insulators", "design": {"substrate": "La2SiO5", "film": "TiSi", "fit": 1}, "method": "One abrupt interface between two stoichiometric slabs in vacuum, at 0 K, with the film strained to the substrate. Indices are on the axes of each space group's standard setting. Each crystal was relaxed beforehand in r²SCAN+rVV10 in VASP. The learned potential PET-MAD ranked its faces and endings, and with D3 chose the arrangement, and but for magnetic metals and some other magnets set the film's thinning and inner displacements and each slab's far face, which DFT holds as they are. r²SCAN+rVV10 in our DFT code (PAW, 480 eV, dipole correction) relaxed up to 6 Å on each side of the interface, and the same atoms of each slab alone, for up to three pairs of endings. The values are those of the pair with the highest work of separation less the cost of its two cuts, which is the potential's less what the bare slabs gain in DFT. Band edges are those of the unstrained bulk crystals in HSE06, plus any spin–orbit shift from r²SCAN in VASP, lined up by the atoms' potentials in each slab's middle, and followed to the interface along any field there.", "check_against_measurements": {"summary": "The barriers were compared with published measurements on 249 pairs, whatever face was measured and with a pair's two barriers related by its measured gap, and were 0.45 eV off for electrons and 0.53 for holes (root mean square), with the largest misses on wide gaps. Their differences between two substrates under one metal beat predicting none, though for electrons only narrowly without the gaps of over 5 eV, but those between two metals on one substrate didn't: they were 0.44 eV off against 0.38, though 70% of those measured at 0.2 eV or more had the right sign. The works were compared with those of 62 pairs, mostly from liquid drops on ceramics or glass and then raised by 28% (the median by which the solid metals' calculated surface energies exceed their liquids' measured surface tensions), and were 0.76 J/m² too high on average, most of all on nitrides, SiC and diamond, and their differences were worse than predicting none (1.04 against 0.54 J/m²). The dipole is unchecked. Where two metals' barriers were calculated to differ by 0.65 eV or more, the measured difference was typically a third of that, so a ranking of metals is the calculation's, and may not hold in real contacts. The 25 electron barriers that were calculated at 0.6 eV or less, with 1.5 eV or more for holes, were 0.5 eV too low on average. About a fifth of the library was added after this comparison: most of its magnets, ordered alloys and semimetals, every crystal of over 24 atoms, and those with Pr, Nd or a noble gas. Eleven electron barriers with those metals, seven of them Cr's, were then 0.77 eV off, or 0.43 without Cr on BN, which was 2.2 eV too low. Three more were stopped unfinished.", "properties": {"electron barrier": {"bar": "missed, with an error in a change of substrate of 0.63 eV, against a bar of 0.40 and 1.31 for predicting no change", "least_change_taken_as_resolved": "0.65 eV"}, "hole barrier": {"bar": "missed, with an error in a change of substrate of 0.80 eV, against a bar of 0.40 and 1.71 for predicting no change", "least_change_taken_as_resolved": "0.8 eV"}}, "failed": {"a barrier's change between two metals on one substrate": "an error of 0.44 eV, against a bar of 0.40 and 0.38 for predicting no change", "work of separation": "an error in a change of 1.04 J/m², against a bar of 0.45 and 0.54 for predicting no change"}}, "known_limit": "Against measurements of liquid metals on crystals with a gap, this method's works of separation did worse than predicting no change. They are those of ideal, clean faces, and can be many times the measured ones, above all on diamond, SiC and nitrides.", "warnings": ["Only those faces of La₂SiO₅ that have small cells were tried, so it may have one of lower energy.", "Nothing tests how far the two crystals would react in time, or whether this interface could be grown. Other faces, endings or oxygen contents can give very different values."], "substrate": {"formula": "La2SiO5", "space_group": "P2_1/c", "lattice_lengths_A": [9.279, 7.502, 7.012], "face": "(10-1)", "cells_in_the_ending": 1, "outer_planes_before_relaxing": "O₂, O₃ at 0.4 Å, La₂Si at 1.0 Å, La₂Si at 1.3 Å", "on_the_relaxed_bare_face": "each element's outermost atom lies at a depth of 0.0 Å for O, 0.9 Å for La and 1.0 Å for Si", "hse06_gap_eV": 6.24, "r2scan_rvv10_gap_without_spin_orbit_coupling_eV": 5.07, "spin_orbit_coupling_included": true, "bare_ionisation_energy_eV": 6.97, "bare_electron_affinity_eV": 0.72}, "film": {"formula": "TiSi", "space_group": "Pnma", "lattice_lengths_A": [6.5, 3.627, 4.988], "face": "(110)", "cells_in_the_ending": 1, "outer_planes_before_relaxing": "Ti, Si₂ at 0.6 Å, Ti at 1.1 Å, Ti at 1.6 Å", "on_the_relaxed_bare_face": "each element's outermost atom lies at a depth of 0.0 Å for Ti and 0.1 Å for Si", "note": "The lattice lengths are the unstrained crystal's, and the bare levels the strained film's.", "bare_work_function_eV": 4.07}, "fit": "2 cells of TiSi(110) on 1 of La₂SiO₅(10-1), with [1-10] along [010], in 72.6 Å² and 160 atoms; the film is strained by +0.8% and −2.9% in the plane and +0.8% along its normal", "values": {"electron_barrier_eV": 2.21, "hole_barrier_eV": 4.03, "work_of_separation_J_per_m2": 1.38, "shortest_distance_across_A": 1.92, "interface_dipole_eV": 1.13}, "standard_errors": {}, "definitions": {"electron_barrier_eV": "The substrate's conduction edge less the Fermi level.", "hole_barrier_eV": "The Fermi level less the substrate's valence edge.", "work_of_separation_J_per_m2": "The energy to part the interface into two relaxed slabs, with the film still strained.", "shortest_distance_across_A": "The shortest distance between an atom of the substrate and one of the film.", "interface_dipole_eV": "How far joining raises the film's levels against the substrate's, from where a common vacuum level puts them."}, "search": ["the learned potential PET-MAD, with D3's dispersion, relaxed 64 placings of 2 pairs of endings, and has a work of separation of 1.51 J/m² for this one", "La₂SiO₅ ends, before relaxing and in one cell of its face, in O₂, O₃ at 0.4 Å, La₂Si at 1.0 Å, La₂Si at 1.3 Å", "TiSi ends, before relaxing and in one cell of its face, in Ti, Si₂ at 0.6 Å, Ti at 1.1 Å, Ti at 1.6 Å"], "other_endings": ["in the same DFT with TiSi ending in Si, Ti at 0.4 Å, Ti at 0.9 Å, Si₂ at 1.4 Å (the cut goes through a plane of Si₂, and leaves it partly filled, with Si), which ranks 0.14 J/m² behind: electron barrier 2.11 eV, hole barrier 4.13 eV, dipole +1.53 eV and work of separation 1.29 J/m², with a bare work function of 4.37 eV for TiSi and Ti–O nearest across (its joined cell's furthest atom, of O, moved 0.66 Å)"], "bonding": "shortest distance across 1.92 Å (Ti–O, the film's atom first); contacts within 1.17 times their covalent radii and 0.7 Å of both atoms' shortest: Ti–O 4.1 per nm² at 1.92–2.45 Å, Si–La 4.1 per nm² at 3.10–3.24 Å, Ti–La 1.4 per nm² at 4.06 Å", "structure": {"cell_A": [[7.502, 0.0, 0.0], [0.0, 9.682, 0.0], [0.0, 0.0, 44.8]], "symbols": "O O O O O La La Si Si La La O O O O O O O O O O La La Si Si La La O O O O O O O O O O La La Si Si La La O O O O O O O O O O La La Si Si La La O O O O O O O O O O La La Si Si La La O O O O O O O O O O La La Si Si La La O O O O O Ti Si Si Ti Ti Si Si Ti Ti Si Si Ti Ti Si Si Ti Ti Si Si Ti Ti Si Si Ti Ti Si Si Ti Ti Si Si Ti Ti Si Si Ti Ti Si Si Ti Ti Si Si Ti Ti Si Si Ti Ti Si Si Ti Ti Si Si Ti Ti Si Si Ti Ti Si Si Ti", "substrate_atoms": 96, "positions_from_the_learned_potential_A": [[0.63, 5.78, 6.71], [3.93, 2.33, 6.98], [2.77, 9.48, 7.14], [5.67, 4.46, 7.26], [6.58, 9.47, 7.36], [2.7, 4.43, 7.55], [0.91, 8.07, 7.63], [6.99, 5.23, 7.75], [3.11, 1.22, 7.84], [4.74, 8.19, 8.04], [6.19, 2.09, 8.03], [2.89, 6.65, 8.33], [1.83, 2.0, 8.44], [6.57, 6.59, 8.6], [0.35, 4.16, 8.66], [4.26, 0.77, 8.96], [3.22, 4.27, 9.83], [7.19, 0.87, 10.13], [0.99, 8.15, 10.13], [5.61, 2.99, 10.3], [4.7, 7.98, 10.39], [1.1, 2.95, 10.64], [2.81, 6.58, 10.77], [4.33, 3.73, 10.92], [0.56, 9.49, 10.99], [6.57, 6.62, 11.13], [4.9, 0.58, 11.26], [0.97, 5.25, 11.54], [1.84, 0.55, 11.63], [4.74, 5.08, 11.75], [3.47, 2.67, 11.82], [6.97, 8.92, 12.08], [0.53, 2.81, 13.02], [4.03, 9.06, 13.28], [2.76, 6.65, 13.35], [5.65, 1.49, 13.48], [6.55, 6.49, 13.57], [2.6, 1.5, 13.85], [0.94, 5.1, 13.97], [6.92, 2.26, 14.1], [3.17, 8.0, 14.19], [4.69, 5.16, 14.32], [6.35, 8.77, 14.43], [2.8, 3.77, 14.72], [1.89, 8.77, 14.8], [6.51, 3.61, 14.94], [0.28, 1.21, 15.01], [4.28, 7.45, 15.27], [3.22, 1.35, 16.21], [7.22, 7.59, 16.46], [0.99, 5.19, 16.53], [5.61, 0.03, 16.67], [4.7, 5.03, 16.75], [1.15, 0.03, 17.04], [2.82, 3.64, 17.15], [4.34, 0.79, 17.29], [0.58, 6.54, 17.37], [6.57, 3.7, 17.51], [4.91, 7.3, 17.62], [0.95, 2.31, 17.91], [1.86, 7.31, 17.99], [4.74, 2.14, 18.12], [3.47, 9.42, 18.19], [6.97, 5.98, 18.45], [0.53, 9.56, 19.39], [4.04, 6.11, 19.66], [2.79, 3.71, 19.74], [5.67, 8.26, 19.9], [6.56, 3.56, 19.93], [2.61, 8.24, 20.22], [0.95, 2.16, 20.29], [6.94, 9.03, 20.51], [3.18, 5.07, 20.57], [4.71, 2.25, 20.69], [6.36, 5.86, 20.78], [2.85, 0.82, 21.15], [1.9, 5.83, 21.16], [6.53, 0.7, 21.33], [0.3, 7.99, 21.44], [4.27, 4.51, 21.67], [3.17, 8.0, 22.59], [7.28, 4.66, 22.66], [0.96, 2.2, 22.83], [5.55, 6.65, 23.05], [4.75, 2.18, 23.22], [1.26, 6.73, 23.45], [2.91, 0.72, 23.51], [4.36, 7.56, 23.64], [0.58, 3.6, 23.55], [6.6, 0.83, 23.91], [4.92, 4.46, 24.03], [1.05, 8.99, 24.37], [1.9, 4.3, 24.2], [4.89, 9.01, 24.09], [3.55, 6.6, 24.7], [7.08, 3.28, 24.8], [5.22, 7.75, 38.09], [6.11, 0.47, 37.98], [2.76, 7.6, 37.78], [3.6, 0.42, 37.09], [0.63, 6.5, 36.68], [1.39, 8.97, 36.47], [5.69, 6.55, 36.0], [6.48, 8.91, 35.6], [3.53, 7.66, 35.18], [4.32, 0.31, 34.7], [1.09, 7.61, 34.46], [1.87, 0.41, 34.04], [6.44, 6.51, 33.56], [7.23, 9.01, 33.14], [3.98, 6.59, 32.88], [4.77, 8.94, 32.45], [1.81, 7.66, 32.0], [2.61, 0.31, 31.59], [6.86, 7.58, 31.29], [0.14, 0.4, 30.9], [4.72, 6.5, 30.4], [5.49, 8.97, 29.98], [2.29, 6.59, 29.64], [3.06, 8.94, 29.3], [0.07, 7.65, 28.83], [0.91, 0.32, 28.49], [5.15, 7.62, 27.95], [5.95, 0.4, 27.8], [3.0, 6.54, 27.0], [3.76, 9.12, 26.73], [0.35, 6.48, 26.46], [1.29, 8.91, 26.24], [5.22, 2.91, 38.09], [6.11, 5.31, 37.98], [2.76, 2.76, 37.78], [3.6, 5.26, 37.09], [0.63, 1.66, 36.68], [1.39, 4.13, 36.47], [5.69, 1.71, 36.0], [6.48, 4.07, 35.6], [3.53, 2.82, 35.18], [4.32, 5.15, 34.7], [1.09, 2.77, 34.46], [1.87, 5.25, 34.04], [6.44, 1.67, 33.56], [7.23, 4.17, 33.14], [3.98, 1.75, 32.88], [4.77, 4.1, 32.45], [1.81, 2.82, 32.0], [2.61, 5.18, 31.56], [6.86, 2.75, 31.3], [0.16, 5.24, 30.83], [4.72, 1.65, 30.43], [5.49, 4.14, 29.99], [2.26, 1.75, 29.77], [3.05, 4.08, 29.31], [0.11, 2.84, 28.86], [0.93, 5.18, 28.35], [5.19, 2.75, 28.04], [5.93, 5.24, 27.8], [2.94, 1.7, 27.4], [3.77, 4.13, 26.82], [0.44, 1.62, 26.63], [1.32, 4.03, 26.15]], "relaxed_positions_A": [[0.63, 5.78, 6.71], [3.93, 2.33, 6.98], [2.77, 9.48, 7.14], [5.67, 4.46, 7.26], [6.58, 9.47, 7.36], [2.7, 4.43, 7.55], [0.91, 8.07, 7.63], [6.99, 5.23, 7.75], [3.11, 1.22, 7.84], [4.74, 8.19, 8.04], [6.19, 2.09, 8.03], [2.89, 6.65, 8.33], [1.83, 2.0, 8.44], [6.57, 6.59, 8.6], [0.35, 4.16, 8.66], [4.26, 0.77, 8.96], [3.22, 4.27, 9.83], [7.19, 0.87, 10.13], [0.99, 8.15, 10.13], [5.61, 2.99, 10.3], [4.7, 7.98, 10.39], [1.1, 2.95, 10.64], [2.81, 6.58, 10.77], [4.33, 3.73, 10.92], [0.56, 9.49, 10.99], [6.57, 6.62, 11.13], [4.9, 0.58, 11.26], [0.97, 5.25, 11.54], [1.84, 0.55, 11.63], [4.74, 5.08, 11.75], [3.47, 2.67, 11.82], [6.97, 8.92, 12.08], [0.53, 2.81, 13.02], [4.03, 9.06, 13.28], [2.76, 6.65, 13.35], [5.65, 1.49, 13.48], [6.55, 6.49, 13.57], [2.6, 1.5, 13.85], [0.94, 5.1, 13.97], [6.92, 2.26, 14.1], [3.17, 8.0, 14.19], [4.69, 5.16, 14.32], [6.35, 8.77, 14.43], [2.8, 3.77, 14.72], [1.89, 8.77, 14.8], [6.51, 3.61, 14.94], [0.28, 1.21, 15.01], [4.28, 7.45, 15.27], [3.22, 1.35, 16.21], [7.22, 7.59, 16.46], [0.99, 5.19, 16.53], [5.61, 0.03, 16.67], [4.7, 5.03, 16.75], [1.15, 0.03, 17.04], [2.82, 3.64, 17.15], [4.34, 0.79, 17.29], [0.58, 6.54, 17.37], [6.57, 3.7, 17.51], [4.91, 7.3, 17.62], [0.95, 2.31, 17.91], [1.86, 7.31, 17.99], [4.74, 2.14, 18.12], [3.47, 9.42, 18.19], [6.97, 5.98, 18.45], [0.53, 9.56, 19.39], [4.04, 6.12, 19.64], [2.77, 3.73, 19.72], [5.66, 8.25, 19.88], [6.56, 3.55, 19.92], [2.59, 8.24, 20.23], [0.95, 2.16, 20.31], [6.93, 9.02, 20.51], [3.17, 5.08, 20.56], [4.71, 2.26, 20.71], [6.37, 5.87, 20.79], [2.84, 0.85, 21.14], [1.9, 5.86, 21.16], [6.52, 0.7, 21.34], [0.3, 7.99, 21.43], [4.26, 4.52, 21.66], [3.19, 8.04, 22.55], [7.29, 4.68, 22.66], [0.96, 2.21, 22.84], [5.6, 6.69, 23.0], [4.71, 2.17, 23.21], [1.28, 6.73, 23.47], [2.89, 0.71, 23.52], [4.39, 7.56, 23.59], [0.56, 3.6, 23.57], [6.59, 0.83, 23.93], [4.89, 4.47, 24.03], [1.01, 8.98, 24.39], [1.86, 4.3, 24.26], [4.88, 9.01, 24.14], [3.56, 6.54, 24.58], [7.02, 3.25, 24.77], [5.24, 7.71, 38.21], [6.13, 0.44, 38.1], [2.77, 7.57, 37.9], [3.62, 0.39, 37.21], [0.65, 6.47, 36.81], [1.4, 8.94, 36.59], [5.71, 6.52, 36.13], [6.49, 8.88, 35.72], [3.54, 7.63, 35.3], [4.34, 0.27, 34.82], [1.1, 7.58, 34.59], [1.88, 0.38, 34.16], [6.46, 6.48, 33.68], [7.24, 8.97, 33.27], [3.99, 6.56, 33.01], [4.78, 8.9, 32.57], [1.83, 7.63, 32.12], [2.62, 0.29, 31.7], [6.86, 7.55, 31.4], [0.14, 0.37, 30.99], [4.7, 6.47, 30.51], [5.48, 8.93, 30.08], [2.25, 6.56, 29.78], [3.05, 8.92, 29.39], [0.05, 7.63, 28.91], [0.88, 0.29, 28.56], [5.13, 7.61, 28.02], [5.93, 0.39, 27.89], [2.94, 6.51, 27.21], [3.73, 9.08, 26.82], [0.35, 6.47, 26.55], [1.27, 8.9, 26.29], [5.24, 2.87, 38.21], [6.13, 5.28, 38.1], [2.77, 2.73, 37.9], [3.62, 5.23, 37.21], [0.65, 1.63, 36.81], [1.4, 4.1, 36.59], [5.71, 1.68, 36.13], [6.49, 4.04, 35.72], [3.54, 2.79, 35.3], [4.34, 5.12, 34.82], [1.1, 2.74, 34.59], [1.88, 5.22, 34.16], [6.46, 1.63, 33.68], [7.24, 4.13, 33.27], [3.99, 1.72, 33.01], [4.78, 4.06, 32.57], [1.83, 2.79, 32.12], [2.62, 5.15, 31.67], [6.86, 2.72, 31.41], [0.16, 5.21, 30.94], [4.7, 1.62, 30.53], [5.49, 4.11, 30.09], [2.23, 1.73, 29.87], [3.04, 4.06, 29.38], [0.07, 2.81, 28.95], [0.9, 5.15, 28.45], [5.17, 2.74, 28.11], [5.92, 5.23, 27.89], [2.9, 1.66, 27.47], [3.77, 4.13, 26.9], [0.43, 1.62, 26.7], [1.35, 4.01, 26.22]], "largest_force_eV_per_A": 0.074}, "run_times": ["structure search with the learned potential PET-MAD and D3 (160 atoms): 435 s on 16 vCPUs (Intel Xeon).", "r²SCAN+rVV10 potentials and edges of a bulk crystal in our DFT code (32 atoms): 19 s on 16 vCPUs (Intel Xeon).", "HSE06 band edges of a bulk crystal in our DFT code (32 atoms): 12 s on 60 vCPUs (AMD EPYC).", "r²SCAN+rVV10 relaxation of a slab in our DFT code, 5 runs (64 to 160 atoms): 41 to 448 s each on 16 vCPUs (AMD EPYC).", "r²SCAN+rVV10 single point of a slab in our DFT code, 5 runs (64 to 160 atoms): 37 to 293 s each on 16 vCPUs (AMD EPYC, Intel Xeon)."]}